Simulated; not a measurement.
{"formula": "Fr2TlPdF6", "space_group": "Fm-3m", "property": "magnetic ground state among collinear orders", "method": {"name": "r²SCAN", "program": "dft", "known_error": "On insulators without a U in our tests, it told rightly whether a magnet has a net moment or is an antiferromagnet in 124 of 135, missed measured ordered moments by 0.4 μB on average, and gave an order to 9 of 22 that really have none."}, "notes": ["The moments are spins alone, and a site's is that within a sphere whose radius is about 0.4 of its atom's shortest bond.", "The values with spin–orbit coupling rest on a further run, with no atom moved and the spins started along c. All the others leave it out.", "Nearly all the compounds of Fr from which the hull is built are copies of like elements' compounds, so a missing competing phase is likelier than usual."], "caution": "Some of these results are doubtful; see the notes after them.", "values": {"magnetic_order": "antiferromagnetic", "kind_of_order_is_decided_in_this_method": false, "net_moment_μB_per_formula_unit": 0.0, "site_moments_μB": {"Pd": [0.61, -0.61], "F": [0.12, -0.12, 0.0]}, "with_spin_orbit": {"sizes_of_spin_moments_μB": {"Pd": 0.61}}, "without_it_on_the_same_k_points": {"sizes_of_spin_moments_μB": {"Pd": 0.61}}, "list_of_orders": [{"order": "the ground state's order (spins opposed in all of the Pd–Pd pairs at 6.53 Å and half at 6.65 Å)", "energy_meV_per_magnetic_atom": -0.4}, {"order": "parallel spins", "energy_meV_per_magnetic_atom": 0}, {"order": "spins opposed in none of the Pd–Pd pairs at 6.53 Å and all at 6.65 Å", "energy_meV_per_magnetic_atom": 1.7}]}, "structure": {"cell": {"a": 9.345}, "sites": [["Fr", "8c", 0.25, 0.25, 0.25], ["Tl", "4a", 0, 0, 0], ["Pd", "4b", 0.5, 0.5, 0.5], ["F", "24e", 0.2804, 0, 0]], "relaxed_in": "r²SCAN", "starting_structure": "a guess, made by putting other elements into another crystal's structure, with its cell estimated from like compounds, by learned potentials and a fit to DFT's volumes"}, "ground_state": {"method": "r²SCAN", "program": "dft", "energy_above_hull_meV_per_atom": 18}, "notes_on_the_results": {"notes": ["By their coarse meshes of k-points, the list's energies can be several meV off.", "The magnetic order is undecided, since the lowest states are too close to rank with confidence. One of them has a net moment of 1.0 μB per formula unit, and the values are for another. Spins are opposed in 2/3 of the Pd–Pd pairs at 6.61 Å and in none at 9.35 Å. The spins form alternating (100) layers, 4.7 Å apart. With its spins parallel, the net moment is 1.00 μB per formula unit, which counts the spin outside the spheres too.", "This is the lowest state found from 12 collinear starts. The list's distances and energies, per Pd, are from rougher runs with fewer k-points, on one structure close to the final one. With the two compared states relaxed and with the full k-points, this state lies 0.6 meV per Pd below parallel spins.", "The starting structure's symmetry leaves electrons in a partly filled degenerate level, so strains that split it were tried too, and led to this state. Parallel spins weren't found with the same distortion, so the small difference between the two may hold more than a coupling of the spins.", "A distortion to a lower symmetry strains the crystal by up to 2.4% and shifts atoms by up to 0.09 Å, which is averaged out in the structure that is given. Before that averaging, Pd has 6 F (4 at 1.98 and 2 at 2.19 Å).", "Without a U, the gap in r²SCAN of a compound with moments on an open d shell can be several times too narrow."]}}